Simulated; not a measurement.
{"series": "On bare CuO(111), one Cu atom takes 2 Cl and then 2 of a neutral base", "what_changes": "the ligand", "about": "These values are gathered from the members' own records, and the series may have further members that aren't given here. A pair of members is compared in the methods that have both. The methods disagree on it if two put it in opposite orders, each by more than any stated margin, and it's otherwise too close to tell if one is within that margin. Signs are counted likewise. A percentage is null where the mean size is within the margin. Agreement between methods doesn't show that they're right.", "quantities": [{"quantity": "the energy to take up the last ligand, in eV", "methods_and_checks": ["A model of a step in thermal atomic layer etching. Materials and reagents are varied systematically, so this pair needn't be a known or workable etch. Each value is the energy of its equation's right side less the left, so a large positive one is a very unfavourable step. What isn't in square brackets is a gas. Each gas is the one written molecule, though some would condense or form dimers, as those of Al and Ga do strongly. Plane-wave PAW DFT, with no zero-point terms. Learned potentials proposed the structures, r²SCAN+rVV10 converged them, and any other method is a single point on those. RPBE has no dispersion term, so can put a state that dispersion binds, as it does a large adsorbed molecule, far too high. This sort of step hasn't been checked against measurements on surfaces. With two or more ligands on the atom, one search alone can miss a far lower form. "], "members": [{"member": "NH₃", "note": "[Cu with 2 Cl and 1 NH₃, 2 H] + NH₃ → [Cu with 2 Cl and 2 NH₃, 2 H]. With 2 Cl and 1 NH₃, the Cu atom has moved 6.1 Å from its site, and is already partly removed. In r²SCAN+rVV10 another spin of the surface lies within 0.3 eV, which the other methods didn't calculate and may prefer. With 2 Cl and 2 NH₃, the Cu atom has moved 5.8 Å from its site, and is already partly removed. On the surface the Cu ion changes its valence. By a learned potential, the surface with 2 Cl and 1 NH₃ on its Cu atom and 2 H on its O atoms is metastable by about 0.8 eV. RPBE and rev-vdW-DF2 are less sure here. Its own record lists a doubt.", "r²SCAN+rVV10": -0.71, "HSE06-D3(BJ)": -0.81, "rev-vdW-DF2": -0.75, "RPBE": -0.37}, {"member": "PMe₃", "note": "[Cu with 2 Cl and 1 PMe₃, 2 H] + PMe₃ → [Cu with 2 Cl and 2 PMe₃, 2 H]. With 2 Cl and 1 PMe₃, the Cu atom has moved 6.0 Å from its site, and is already partly removed. On the surface the Cu ion changes its valence. In r²SCAN+rVV10 another spin of the surface lies within 0.3 eV, which the other methods didn't calculate and may prefer. On the surface CuP₂C₆H₁₈Cl₂ is held as an anion, with a Bader charge of -0.4. With 2 Cl and 2 PMe₃, the Cu atom has moved 6.2 Å from its site, and is already partly removed. PMe₃ is trimethylphosphine. By a learned potential, the surface with 2 Cl and 2 PMe₃ on its Cu atom and 2 H on its O atoms is metastable by about 1.5 eV. RPBE and rev-vdW-DF2 are less sure here. Its own record lists a doubt.", "r²SCAN+rVV10": -1.09, "rev-vdW-DF2": -1.03, "RPBE": -0.38}]}, {"quantity": "the energy for the atom to leave with its ligands, in eV", "methods_and_checks": ["A model of a step in thermal atomic layer etching. Materials and reagents are varied systematically, so this pair needn't be a known or workable etch. Each value is the energy of its equation's right side less the left, so a large positive one is a very unfavourable step. What isn't in square brackets is a gas. Each gas is the one written molecule, though some would condense or form dimers, as those of Al and Ga do strongly. Plane-wave PAW DFT, with no zero-point terms. Learned potentials proposed the structures, r²SCAN+rVV10 converged them, and any other method is a single point on those. RPBE has no dispersion term, so can put a state that dispersion binds, as it does a large adsorbed molecule, far too high. This sort of step hasn't been checked against measurements on surfaces. With two or more ligands on the atom, one search alone can miss a far lower form. "], "members": [{"member": "NH₃", "note": "[Cu with 2 Cl and 2 NH₃, 2 H] → [vacancy, 2 H] + CuCl₂(NH₃)₂. In r²SCAN+rVV10 another spin of the surface lies within 0.3 eV, which the other methods didn't calculate and may prefer. With 2 Cl and 2 NH₃, the Cu atom has moved 5.8 Å from its site, and is already partly removed. On the surface the Cu ion changes its valence. By DFT, the surface with 2 Cl and 2 NH₃ on its Cu atom and 2 H on its O atoms is metastable by about 0.2 eV. RPBE and rev-vdW-DF2 are less sure here. Its own record lists a doubt.", "r²SCAN+rVV10": 2.34, "HSE06-D3(BJ)": 1.67, "rev-vdW-DF2": 2.48}, {"member": "PMe₃", "note": "[Cu with 2 Cl and 2 PMe₃, 2 H] → [vacancy, 2 H] + CuCl₂(PMe₃)₂. In r²SCAN+rVV10 another spin of the surface lies within 0.3 eV, which the other methods didn't calculate and may prefer. On the surface CuP₂C₆H₁₈Cl₂ is held as an anion, with a Bader charge of -0.4. With 2 Cl and 2 PMe₃, the Cu atom has moved 6.2 Å from its site, and is already partly removed. On the surface the Cu ion changes its valence. By a learned potential, the surface with 2 Cl and 2 PMe₃ on its Cu atom and 2 H on its O atoms is metastable by about 1.5 eV. RPBE and rev-vdW-DF2 are less sure here. Its own record lists a doubt.", "r²SCAN+rVV10": 2.73, "HSE06-D3(BJ)": 2.2, "rev-vdW-DF2": 2.55}]}, {"quantity": "the energy of the whole removal from this site, in eV", "methods_and_checks": ["A model of a step in thermal atomic layer etching. Materials and reagents are varied systematically, so this pair needn't be a known or workable etch. Each value is the energy of its equation's right side less the left, so a large positive one is a very unfavourable step. What isn't in square brackets is a gas. Each gas is the one written molecule, though some would condense or form dimers, as those of Al and Ga do strongly. Plane-wave PAW DFT, with no zero-point terms. Learned potentials proposed the structures, r²SCAN+rVV10 converged them, and any other method is a single point on those. RPBE has no dispersion term, so can put a state that dispersion binds, as it does a large adsorbed molecule, far too high. This sort of step hasn't been checked against measurements on surfaces. With two or more ligands on the atom, one search alone can miss a far lower form. "], "members": [{"member": "NH₃", "note": "[surface] + 2 HCl + 2 NH₃ → [vacancy, 2 H] + CuCl₂(NH₃)₂. RPBE and rev-vdW-DF2 are less sure here. Its own record lists a doubt.", "r²SCAN+rVV10": -2.74, "HSE06-D3(BJ)": -2.9, "rev-vdW-DF2": -2.14, "RPBE": -2.04}, {"member": "PMe₃", "note": "[surface] + 2 HCl + 2 PMe₃ → [vacancy, 2 H] + CuCl₂(PMe₃)₂. RPBE and rev-vdW-DF2 are less sure here. Its own record lists a doubt.", "r²SCAN+rVV10": -3.42, "HSE06-D3(BJ)": -3.53, "rev-vdW-DF2": -2.83, "RPBE": -2.44}], "agreement": {"margin": 0.03, "all methods but RPBE": {"on_each_member's_sign": {"agree": 2, "disagree": 0}, "on_each_pair's_order": {"agree": 1, "disagree": 0}}, "all methods": {"on_each_member's_sign": {"agree": 2, "disagree": 0}, "on_each_pair's_order": {"agree": 1, "disagree": 0}}, "HSE06-D3(BJ) against r²SCAN+rVV10": {"on_each_member's_sign": {"agree": 2, "disagree": 0}, "on_each_pair's_order": {"agree": 1, "disagree": 0}, "mean_difference": -0.135, "mean_absolute_difference_as_percent_of_the_mean_size": 4.4, "mean_absolute_difference_in_changes_between_members_as_percent_of_their_mean_size": 7.4}, "rev-vdW-DF2 against r²SCAN+rVV10": {"on_each_member's_sign": {"agree": 2, "disagree": 0}, "on_each_pair's_order": {"agree": 1, "disagree": 0}, "mean_difference": 0.595, "mean_absolute_difference_as_percent_of_the_mean_size": 19.3, "mean_absolute_difference_in_changes_between_members_as_percent_of_their_mean_size": 1.5}, "RPBE against r²SCAN+rVV10": {"on_each_member's_sign": {"agree": 2, "disagree": 0}, "on_each_pair's_order": {"agree": 1, "disagree": 0}, "mean_difference": 0.84, "mean_absolute_difference_as_percent_of_the_mean_size": 27.3, "mean_absolute_difference_in_changes_between_members_as_percent_of_their_mean_size": 41.2}}}, {"quantity": "the energy of the whole removal from the bulk crystal, in eV", "methods_and_checks": ["A model of a step in thermal atomic layer etching. Materials and reagents are varied systematically, so this pair needn't be a known or workable etch. Each value is the energy of its equation's right side less the left, so a large positive one is a very unfavourable step. What isn't in square brackets is a gas. Each gas is the one written molecule, though some would condense or form dimers, as those of Al and Ga do strongly. Plane-wave PAW DFT, with no zero-point terms. Learned potentials proposed the structures, r²SCAN+rVV10 converged them, and any other method is a single point on those. RPBE has no dispersion term, so can put a state that dispersion binds, as it does a large adsorbed molecule, far too high. This sort of step hasn't been checked against measurements on surfaces. With two or more ligands on the atom, one search alone can miss a far lower form. "], "members": [{"member": "NH₃", "note": "[Cu's share of the crystal] + 2 HCl + 2 NH₃ → CuCl₂(NH₃)₂ + H₂O. Its own record lists a doubt.", "r²SCAN+rVV10": -1.74, "HSE06-D3(BJ)": -1.82, "rev-vdW-DF2": -1.69, "RPBE": -1.98}, {"member": "PMe₃", "note": "[Cu's share of the crystal] + 2 HCl + 2 PMe₃ → CuCl₂(PMe₃)₂ + H₂O. Its own record lists a doubt.", "r²SCAN+rVV10": -2.43, "HSE06-D3(BJ)": -2.44, "rev-vdW-DF2": -2.38, "RPBE": -2.38}], "agreement": {"margin": 0.03, "all methods but RPBE": {"on_each_member's_sign": {"agree": 2, "disagree": 0}, "on_each_pair's_order": {"agree": 1, "disagree": 0}}, "all methods": {"on_each_member's_sign": {"agree": 2, "disagree": 0}, "on_each_pair's_order": {"agree": 1, "disagree": 0}}, "HSE06-D3(BJ) against r²SCAN+rVV10": {"on_each_member's_sign": {"agree": 2, "disagree": 0}, "on_each_pair's_order": {"agree": 1, "disagree": 0}, "mean_difference": -0.045, "mean_absolute_difference_as_percent_of_the_mean_size": 2.2, "mean_absolute_difference_in_changes_between_members_as_percent_of_their_mean_size": 10.1}, "rev-vdW-DF2 against r²SCAN+rVV10": {"on_each_member's_sign": {"agree": 2, "disagree": 0}, "on_each_pair's_order": {"agree": 1, "disagree": 0}, "mean_difference": 0.05, "mean_absolute_difference_as_percent_of_the_mean_size": 2.4, "mean_absolute_difference_in_changes_between_members_as_percent_of_their_mean_size": 0.0}, "RPBE against r²SCAN+rVV10": {"on_each_member's_sign": {"agree": 2, "disagree": 0}, "on_each_pair's_order": {"agree": 1, "disagree": 0}, "mean_difference": -0.095, "mean_absolute_difference_as_percent_of_the_mean_size": 7.0, "mean_absolute_difference_in_changes_between_members_as_percent_of_their_mean_size": 42.0}}}]}